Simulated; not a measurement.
{"formula": "Th4Pt3Au", "space_group": "Imm2", "property": "orbital make-up of the electronic states", "method": {"name": "r²SCAN, with Löwdin's projections of the states", "program": "our DFT code", "known_error": "In our tests on 61 crystals, our DFT code and VASP agreed within 0.05 eV on a centre and 1 point on a share nine times in ten, but another choice of orbitals often changes a share by 10 to 60% of itself, and typically moves a centre by 0.1 eV, or by 0.3 for an early metal's d and 0.7 for a metal's p."}, "notes": ["Our DFT code projects the states on free atoms' orbitals, made orthogonal by Löwdin's method, and our own script averages over energy, so counts and shares are approximate.", "A shell's centre is the mean energy of the middle 80% of its filled states, over all its element's atoms, and its marks are the means around their 10% and 90% points. Its count includes its share of the bonds, so a formally empty shell has one too.", "Energies are from the Fermi level, and states are counted down to −12 eV, or −17 for Th 6d. A shell may have gaps between its marks, so its centre is a mean and needn't be a level. Weight in a distant band can pull a mark far out, and the centre too.", "Densities of states are of both spins, and are converged to about 5%, except beside narrow peaks and in dips. Those at the Fermi level are averaged over about 0.1 eV, so beside a steep edge they take in its tail.", "The rest of the states lies in shells that aren't named, such as most elements' outer s, or in no orbital, as between the atoms. Most metals' empty p shells aren't projected on, so their neighbours' counts and shares take in part of that weight.", "The d shell of Th is wide enough to take in part of the neighbours' states, so its weight in the filled states and at the Fermi level can be too high.", "The f shell of Th is empty in the free atom, so its count is mixed in from other states, and its weight in the filled states and at the Fermi level depends much on the projection."], "structure": {"cell": {"a": 3.983, "b": 8.979, "c": 11.267}, "sites": [["Th", "2a", 0, 0, 0], ["Th", "2b", 0, 0.5, 0.0026], ["Th", "4d", 0, 0.2601, 0.2734], ["Pt", "2a", 0, 0, 0.7308], ["Pt", "4d", 0, 0.25, 0.538], ["Au", "2b", 0, 0.5, 0.7257]], "relaxed_in": "r²SCAN", "starting_structure": "a guess, made by putting other elements into another crystal's structure, and relaxing or resizing it with learned potentials"}, "values": {"filled_shells": {"Th 6d": {"electrons_per_atom": 2.8, "centre_eV": -2.83, "lower_mark_eV": -5.6, "upper_mark_eV": -0.4}, "Th 5f": {"electrons_per_atom": 0.5, "centre_eV": -2.47, "lower_mark_eV": -5.1, "upper_mark_eV": -0.3}, "Pt 5d": {"electrons_per_atom": 8.7, "centre_eV": -4.06, "lower_mark_eV": -5.1, "upper_mark_eV": -3.2}, "Au 5d": {"electrons_per_atom": 9.4, "centre_eV": -5.65, "lower_mark_eV": -6.1, "upper_mark_eV": -4.4}}, "states_at_the_fermi_level_per_eV_per_atom": 0.64, "mean_states_per_eV_per_atom_in_ranges_from_the_fermi_level": {"−1.5 to 0 eV": 0.61, "−0.3 to 0 eV": 0.64, "0 to 0.3 eV": 0.8, "0 to 1.5 eV": 1.25}, "shares_at_the_fermi_level_percent": {"Th 6d": 58, "Th 5f": 16, "Pt 5d": 6, "Au 5d": 1, "the rest": 19}, "states_at_the_fermi_level_per_eV_per_atom_of_its_element": {"Th 6d": 0.74, "Th 5f": 0.21, "Pt 5d": 0.097, "Au 5d": 0.072}}, "ground_state": {"method": "r²SCAN", "program": "our DFT code", "energy_above_hull_meV_per_atom": 0, "magnetic_order": "none"}, "notes_on_the_results": {"notes": ["Within 1.5 eV of the Fermi level the density of states, per eV and atom and averaged over about 0.1 eV, is highest (1.71) at +0.90 eV. Within 1.5 eV of the Fermi level it is lowest (0.40) at the lower end of that range.", "These states are calculated without spin–orbit coupling, which would split Au 5d, Pt 5d, Th 5f and Th 6d."]}, "run_times": {"this_property": ["Our DFT code, r²SCAN single point with density of states (8 atoms, 10×10×10 k-mesh, 18×18×18 k-mesh for the density of states): 11 min on 16 vCPUs (Intel Xeon)."]}}